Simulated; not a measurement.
{"series": "Adsorption of the compounds M(NMe2)4 on fluorinated monoclinic ZrO₂(-111), with 18.0 F per nm²", "what_changes": "the central atom M", "about": "These values are gathered from the members' own records, and the series may have further members that aren't given here. A pair of members is compared in the methods that have both. The methods disagree on it if two put it in opposite orders, each by more than any stated margin, and it's otherwise too close to tell if one is within that margin. Signs are counted likewise. A percentage is null where the mean size is within the margin. Agreement between methods doesn't show that they're right.", "quantities": [{"quantity": "adsorption energy, in eV", "methods_and_checks": ["Plane-wave PAW DFT, with one adsorbate in a periodic slab's cell. A learned potential proposed the poses, r²SCAN+rVV10 relaxed the best, and the other functionals took its lowest structure, which they relaxed again on metals and left as it was elsewhere, so another form may be lower in them. Each value is for the lowest structure found in which the adsorbate stays whole, counted from the clean slab and the free adsorbate, and is negative for binding. A member that reacted in every start, or in effect in its lowest structure, is missing. Reactions weren't searched for and no barrier was calculated, so a member with no remark on a lower product may be only metastable too. Members can also differ in their cell, as each one's coverage shows, and unlike surfaces in their slab's thickness and in how fully they're ended."], "members": [{"member": "Ti(NMe2)4", "note": "0.8 per nm²; N bonded to the surface's Zr at 2.29 Å, with 2 Zr–O and 3 Zr–F bonds of the slab opened; counted from a metastable form of the clean slab; its class is unchecked against measurements", "r²SCAN+rVV10": -1.93, "rev-vdW-DF2": -1.45, "RPBE-D3": -1.42, "HSE06-D3": -1.87, "ωB97M-V": -1.96}, {"member": "Zr(NMe2)4", "note": "0.8 per nm²; N bonded to the surface's Zr at 2.21 Å, with 2 Zr–O and 2 Zr–F bonds of the slab opened; counted from a metastable form of the clean slab; its class is unchecked against measurements", "r²SCAN+rVV10": -2.75, "rev-vdW-DF2": -2.2, "RPBE-D3": -2.08, "HSE06-D3": -2.66, "ωB97M-V": -2.81}, {"member": "Sn(NMe2)4", "note": "0.8 per nm²; N bonded to the surface's Zr at 2.33 Å, with 2 Zr–O and 4 Zr–F bonds of the slab opened; counted from a metastable form of the clean slab; its class is unchecked against measurements", "r²SCAN+rVV10": -2.18, "rev-vdW-DF2": -2.16, "RPBE-D3": -2.38, "HSE06-D3": -2.35, "ωB97M-V": -2.23}, {"member": "Hf(NMe2)4", "note": "0.8 per nm²; N bonded to the surface's Zr at 2.22 Å, with 2 Zr–O and 2 Zr–F bonds of the slab opened; counted from a metastable form of the clean slab; its class is unchecked against measurements", "r²SCAN+rVV10": -2.54, "rev-vdW-DF2": -2.0, "RPBE-D3": -1.87, "HSE06-D3": -2.45, "ωB97M-V": -2.62}], "agreement": {"margin": 0.05, "all methods": {"on_each_member's_sign": {"agree": 4, "disagree": 0}, "on_each_pair's_order": {"agree": 4, "disagree": 2}}, "rev-vdW-DF2 against r²SCAN+rVV10": {"on_each_member's_sign": {"agree": 4, "disagree": 0}, "on_each_pair's_order": {"agree": 4, "disagree": 1, "too_close_to_tell": 1}, "mean_difference": 0.397, "mean_absolute_difference_as_percent_of_the_mean_size": 16.9, "mean_absolute_difference_in_changes_between_members_as_percent_of_their_mean_size": 58.5}, "RPBE-D3 against r²SCAN+rVV10": {"on_each_member's_sign": {"agree": 4, "disagree": 0}, "on_each_pair's_order": {"agree": 4, "disagree": 2}, "mean_difference": 0.413, "mean_absolute_difference_as_percent_of_the_mean_size": 21.8, "mean_absolute_difference_in_changes_between_members_as_percent_of_their_mean_size": 98.2}, "HSE06-D3 against r²SCAN+rVV10": {"on_each_member's_sign": {"agree": 4, "disagree": 0}, "on_each_pair's_order": {"agree": 6, "disagree": 0}, "mean_difference": 0.0175, "mean_absolute_difference_as_percent_of_the_mean_size": 4.4, "mean_absolute_difference_in_changes_between_members_as_percent_of_their_mean_size": 28.7}, "ωB97M-V against r²SCAN+rVV10": {"on_each_member's_sign": {"agree": 4, "disagree": 0}, "on_each_pair's_order": {"agree": 6, "disagree": 0}, "mean_difference": -0.055, "mean_absolute_difference_as_percent_of_the_mean_size": 2.3, "mean_absolute_difference_in_changes_between_members_as_percent_of_their_mean_size": 5.7}}}]}